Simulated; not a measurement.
{"formula": "Ag3HfS4", "space_group": "P-43m", "property": "plasma frequency and Fermi velocity", "method": {"name": "r²SCAN+rVV10", "program": "The DFT code and BoltzTraP2 26.3.1", "known_error": "In our tests on 28 metals, its plasma frequencies missed the measured ones by 13% in the median and were mostly too high, most of all in the magnets Fe and FeSn, at 1.7 and 2.6 times the measured."}, "notes": ["BoltzTraP2 interpolated the bands from 56 irreducible k-points. The sums over the Fermi surface are at 300 K, without spin–orbit coupling. The plasma frequency is Drude's, unscreened. All electrons are taken to have one mean free path λ, which isn't calculated. Correlations that make electrons heavier are left out."], "values": {"plasma_frequency_eV": 1.93, "rms_fermi_velocity_1e5_m_per_s": 2.42, "resistivity_times_mean_free_path_1e-16_ohm_m2": 32.9}, "structure": {"cell": {"a": 6.044}, "sites": [["Ag", "3c", 0, 0.5, 0.5], ["Hf", "1b", 0.5, 0.5, 0.5], ["S", "4e", 0.2711, 0.2711, 0.2711]], "relaxed_in": "r²SCAN+rVV10", "starting_structure": "a guess, made by putting other elements into a known structure and scaling its cell"}, "ground_state": {"method": "r²SCAN+rVV10", "program": "dft", "energy_above_hull_meV_per_atom": 208, "magnetic_order": "none"}, "notes_on_the_results": {"notes": ["On their own k-mesh, these sums have 0.68 states per eV and atom at the Fermi level."]}, "run_times": {"this_property": ["r²SCAN+rVV10 single point with band energies, 2 runs (8 atoms, 256 k-points): 23 s (bands at 28 k-points) and 29 s (bands at 56 k-points) on 4 vCPUs (AMD EPYC).", "r²SCAN+rVV10 single point with band energies (8 atoms, 256 k-points, bands at 320 k-points): 19 s on 16 vCPUs (AMD EPYC).", "BoltzTraP2, band interpolation and Boltzmann transport, 2 runs (8 atoms, 3 bands): 3 s (28 irreducible k-points) and 3 s (56 irreducible k-points) on 4 vCPUs (Intel Xeon).", "Together these used 8.9 vCPU-minutes."]}}